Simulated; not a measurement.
{"series": "Pairs of Ca on a site of Ga with a defect on a site of Ga in β-Ga2O3, at the charge -1", "what_changes": "the partner", "about": "These values are gathered from the members' own records, and the series may have further members that aren't given here. A pair of members is compared in the methods that have both. The methods disagree on it if two put it in opposite orders, each by more than any stated margin, and it's otherwise too close to tell if one is within that margin. Signs are counted likewise. A percentage is null where the mean size is within the margin. Agreement between methods doesn't show that they're right.", "quantities": [{"quantity": "the relaxation volume with the Fermi level tied to the valence band's edge, in Å³", "methods_and_checks": ["Plane-wave PAW DFT, from supercells' stresses, with each method on its own lattice. Against measurements, and as a share of their mean size, HSE06 missed the volumes of 12 dopants in Si, Ge, GaAs and diamond by 20% on average, the pressure shifts of 16 levels in Si, Ge, GaAs and InP by 19%, and the traceless dipoles of 6 defects in Si and diamond by 26%, with every clear sign right. Most of those levels' shifts are largely the band's own. No other host was checked, and so no oxide or nitride."], "members": [{"member": "Be on a site of Ga", "HSE06": 4.8, "DD-r²SCAN": 5.0, "r²SCAN": 4.5}, {"member": "Fe on a site of Ga", "HSE06": 14.7, "DD-r²SCAN": 14.5, "r²SCAN": 14.7}, {"member": "Li on a site of Ga", "HSE06": 11.9, "DD-r²SCAN": 10.7, "r²SCAN": 10.9}, {"member": "Mg on a site of Ga", "note": "In the search this pair lay above its separated parts at every Fermi level, so it isn't bound, and would last only while they can't move.", "HSE06": 17.1, "DD-r²SCAN": 16.8, "HSEsol": 16.3}, {"member": "Zn on a site of Ga", "HSE06": 16.0, "DD-r²SCAN": 15.5, "r²SCAN": 15.3}, {"member": "a vacancy of Ga", "HSE06": 12.0, "DD-r²SCAN": 10.7, "r²SCAN": 10.8}], "agreement": {"margin": 0.7, "all methods": {"on_each_member's_sign": {"agree": 6, "disagree": 0}, "on_each_pair's_order": {"agree": 13, "disagree": 0, "too_close_to_tell": 2}}, "DD-r²SCAN against HSE06": {"on_each_member's_sign": {"agree": 6, "disagree": 0}, "on_each_pair's_order": {"agree": 14, "disagree": 0, "too_close_to_tell": 1}, "mean_difference": -0.55, "mean_absolute_difference_as_percent_of_the_mean_size": 4.8, "mean_absolute_difference_in_changes_between_members_as_percent_of_their_mean_size": 14.0}, "r²SCAN against HSE06": {"on_each_member's_sign": {"agree": 5, "disagree": 0}, "on_each_pair's_order": {"agree": 8, "disagree": 0, "too_close_to_tell": 2}, "mean_difference": -0.64, "mean_absolute_difference_as_percent_of_the_mean_size": 5.4, "mean_absolute_difference_in_changes_between_members_as_percent_of_their_mean_size": 12.3}}}]}